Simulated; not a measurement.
{"material": "amorphous Si₉₁Sc₉ oxynitride with 32% N", "family": "silicate, aluminate and oxynitride glasses", "design": {"Al": 0, "Mg": 0, "Sr": 0, "La": 0, "Y": 0, "Sc": 9, "Ta": 0, "Ti": 0, "nitrogen": 32}, "nominal_atomic_percent": {"Si": 33.89, "Sc": 3.35, "O": 42.68, "N": 20.08}, "method": "One small cell of this glass, which a learned potential quenched from the melt. r²SCAN in the DFT code relaxed the atoms without spin, in a cell whose volume the potential had set, and HSE06 was run on the result. A gap lies between a cell's highest filled and lowest empty levels at Γ, so tail and defect states count. The formation energy is from the elements' crystals and O₂ and N₂ molecules, with no correction. The quench is many orders of magnitude faster than any real melt's, and the glass has no hydrogen or pores, so a deposited film may be denser or lighter. This composition may crystallise, unmix or lose nitrogen when it is really melted.", "check_against_measurements": "None of these values has been checked against measurements.", "atoms_in_the_cell": {"N": 17, "O": 35, "Sc": 3, "Si": 28}, "shows_crystalline_order": false, "formation_energy_ev_per_atom": -2.291, "r2scan_gap_ev": 3.181, "hse06_gap_ev": 4.373, "relaxation": {"converged": true, "steps": 6, "energy_change_ev": -0.099, "largest_force_left_ev_per_angstrom": 0.037}, "structure_from_the_learned_potential": {"cubic_cell_side_angstrom": 10.246, "positions_angstrom": {"N": [[7.0, 7.574, 5.814], [3.038, 4.846, 5.051], [5.941, 7.894, 8.369], [10.224, 6.389, 2.431], [0.984, 6.189, 7.215], [9.382, 6.232, 5.079], [8.658, 6.934, 7.951], [3.268, 2.742, 2.834], [2.07, 7.902, 3.834], [2.602, 9.781, 9.847], [7.017, 9.307, 2.224], [5.041, 3.697, 6.708], [7.462, 6.84, 3.115], [0.431, 5.778, 9.646], [9.073, 2.254, 9.822], [1.514, 7.678, 1.071], [8.429, 1.069, 2.187]], "O": [[8.22, 0.044, 4.733], [9.086, 1.493, 7.046], [3.001, 2.106, 5.378], [6.814, 2.984, 8.407], [0.865, 0.975, 8.499], [5.451, 9.94, 6.37], [3.926, 8.4, 1.706], [7.096, 4.149, 0.454], [6.602, 1.531, 0.348], [5.625, 5.545, 4.765], [9.438, 2.241, 4.588], [7.615, 4.852, 6.611], [4.918, 7.928, 4.006], [5.886, 6.564, 1.138], [7.71, 9.381, 7.884], [5.785, 1.413, 2.933], [2.011, 4.82, 1.375], [2.678, 4.44, 8.54], [4.275, 0.833, 1.097], [0.378, 8.566, 8.781], [0.252, 2.523, 2.01], [4.144, 1.488, 8.559], [4.244, 6.323, 6.982], [8.794, 4.312, 3.145], [4.505, 4.133, 0.806], [0.301, 3.531, 7.902], [9.868, 9.025, 3.008], [5.385, 5.396, 9.133], [1.055, 3.828, 4.075], [2.67, 2.464, 0.154], [7.024, 2.26, 5.839], [3.535, 7.242, 9.51], [7.874, 7.814, 0.183], [3.603, 10.221, 3.531], [0.164, 0.148, 0.577]], "Sc": [[4.295, 3.553, 8.732], [4.553, 1.464, 6.4], [1.319, 6.124, 5.162]], "Si": [[7.057, 7.67, 1.637], [5.792, 5.118, 0.469], [0.064, 6.995, 8.408], [3.421, 1.019, 9.975], [9.632, 1.496, 1.061], [1.161, 4.876, 8.309], [8.448, 1.452, 5.561], [6.784, 0.764, 1.791], [2.632, 3.347, 4.392], [0.945, 9.918, 9.465], [2.96, 8.28, 0.407], [6.426, 8.806, 6.929], [0.818, 7.917, 2.673], [8.919, 5.935, 3.469], [6.219, 7.024, 4.383], [4.466, 5.11, 5.854], [3.015, 3.563, 1.351], [8.481, 9.866, 3.146], [4.704, 6.786, 8.47], [3.576, 8.563, 3.321], [4.17, 1.249, 2.687], [7.611, 7.992, 8.822], [0.946, 6.032, 1.001], [8.237, 6.396, 6.344], [9.945, 3.199, 3.411], [9.94, 2.086, 8.296], [6.723, 3.547, 6.843], [7.447, 2.744, 9.894]]}}, "structure_relaxed_by_dft": {"cubic_cell_side_angstrom": 10.246, "positions_angstrom": {"N": [[6.997, 7.574, 5.835], [3.041, 4.846, 5.041], [5.934, 7.893, 8.37], [10.245, 6.401, 2.456], [0.998, 6.198, 7.226], [9.387, 6.229, 5.096], [8.651, 6.921, 7.965], [3.267, 2.735, 2.824], [2.095, 7.895, 3.818], [2.587, 9.784, 9.84], [7.012, 9.307, 2.221], [5.033, 3.702, 6.73], [7.473, 6.843, 3.13], [0.426, 5.771, 9.646], [9.07, 2.247, 9.824], [1.508, 7.686, 1.063], [8.427, 1.062, 2.187]], "O": [[8.197, 0.035, 4.74], [9.073, 1.51, 7.032], [3.079, 2.1, 5.364], [6.838, 2.957, 8.389], [0.839, 0.957, 8.486], [5.46, 9.946, 6.383], [3.925, 8.426, 1.685], [7.072, 4.131, 0.444], [6.605, 1.512, 0.33], [5.629, 5.548, 4.78], [9.423, 2.231, 4.569], [7.614, 4.853, 6.625], [4.937, 7.935, 4.0], [5.885, 6.549, 1.154], [7.711, 9.368, 7.909], [5.782, 1.439, 2.901], [2.007, 4.828, 1.374], [2.67, 4.441, 8.515], [4.269, 0.834, 1.074], [0.342, 8.555, 8.821], [0.252, 2.519, 2.011], [4.13, 1.49, 8.56], [4.245, 6.331, 6.976], [8.836, 4.326, 3.145], [4.491, 4.138, 0.795], [0.305, 3.521, 7.901], [9.868, 9.029, 3.003], [5.379, 5.391, 9.128], [1.072, 3.782, 4.099], [2.669, 2.482, 0.133], [7.004, 2.261, 5.825], [3.537, 7.252, 9.501], [7.87, 7.82, 0.201], [3.63, 10.22, 3.511], [0.176, 0.165, 0.584]], "Sc": [[4.269, 3.563, 8.75], [4.572, 1.465, 6.435], [1.339, 6.147, 5.172]], "Si": [[7.051, 7.667, 1.655], [5.778, 5.114, 0.465], [0.053, 6.988, 8.41], [3.403, 1.025, 9.965], [9.63, 1.498, 1.065], [1.146, 4.877, 8.306], [8.43, 1.455, 5.544], [6.788, 0.768, 1.785], [2.656, 3.34, 4.388], [0.927, 9.909, 9.468], [2.955, 8.276, 0.398], [6.438, 8.813, 6.942], [0.831, 7.925, 2.673], [8.937, 5.948, 3.485], [6.225, 7.026, 4.401], [4.462, 5.112, 5.861], [3.003, 3.571, 1.35], [8.484, 9.855, 3.15], [4.701, 6.78, 8.463], [3.591, 8.563, 3.313], [4.169, 1.246, 2.663], [7.595, 7.978, 8.838], [0.929, 6.047, 0.997], [8.243, 6.401, 6.353], [9.963, 3.2, 3.414], [9.932, 2.085, 8.285], [6.722, 3.554, 6.842], [7.439, 2.732, 9.879]]}}, "run_times": ["a learned potential's quench at 7 K/ps in LAMMPS, 4 melts to a run, 4 runs (400 to 403 atoms): 4,547 to 5,208 s each on 4 vCPUs (AMD EPYC).", "a learned potential's quench of 6 small cells in LAMMPS (83 atoms): 259 s on 4 vCPUs (AMD EPYC).", "r²SCAN relaxation, 6 runs (78 to 83 atoms): 19 to 44 s each on 16 vCPUs (AMD EPYC, Intel Xeon).", "r²SCAN single point, 6 runs (78 to 83 atoms): 6 to 15 s each on 16 vCPUs (AMD EPYC, Intel Xeon).", "HSE06 single point, 6 runs (78 to 83 atoms): 15 to 24 s each on 16 vCPUs (AMD EPYC, Intel Xeon)."]}